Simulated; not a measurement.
{"formula": "Rb2Be3S4", "space_group": "Ibam", "property": "effective masses", "method": {"name": "r²SCAN without spin–orbit coupling or phonons, as the bare bands' conductivity masses, averaged over each edge's carriers at 300 K", "program": "The DFT code and BoltzTraP2 26.3.1", "known_error": "In our tests against HSE06 with spin–orbit coupling, r²SCAN's mean masses were 8% off for the electrons of 12 semiconductors and 13% off for the holes of nine, which were mostly too light."}, "notes": ["A carrier's mass is the harmonic mean over directions.", "The distance to the next band is the least at one k-point, among the states within 0.1 eV of the edge.", "Coordinates of k are in the reciprocal axes of the conventional cell.", "The remaining notes are on the crystal's structure and ground state.", "The gap in r²SCAN is typically 20 to 30% too narrow, by our tests."], "structure": {"cell": {"a": 5.258, "b": 10.355, "c": 13.254}, "sites": [["Rb", "8j", 0.2337, 0.3784, 0], ["Be", "4a", 0, 0, 0.25], ["Be", "8g", 0, 0.2646, 0.25], ["S", "16k", 0.225, 0.1324, 0.1633]], "relaxed_in": "r²SCAN", "starting_structure": "a guess, made by putting other elements into another crystal's structure, and relaxing or resizing it with learned potentials"}, "values": {"electron_mass_mₑ": 0.49, "electron_masses_by_direction_mₑ": {"along b": 0.45, "along a": 0.45, "along c": 0.58}, "electron_density_of_states_mass_mₑ": 0.48, "effective_density_of_conduction_states_at_300_K_per_cm3": 8.5e+18, "conduction_bottom_at": "zone-boundary point k = (0, 0, 1)", "distance_to_the_next_conduction_band_eV": 0.68, "hole_mass_mₑ": 1.9, "hole_masses_by_direction_mₑ": {"along a": 1.2, "along b": 1.7, "along c": 7.7}, "hole_density_of_states_mass_mₑ": 3.5, "effective_density_of_valence_states_at_300_K_per_cm3": 1.6e+20, "valence_top_at": "Γ", "distance_to_the_next_valence_band_eV": 0.0}, "ground_state": {"method": "r²SCAN", "program": "dft", "energy_above_hull_meV_per_atom": 0, "magnetic_order": "none"}, "run_times": {"this_property": ["r²SCAN single point with band energies, 6 runs (18 atoms, 45 k-points): from 5 s (bands at 149 k-points) to 27 s (bands at 320 k-points) on 16 vCPUs, summing to 86 s.", "BoltzTraP2, band interpolation and Boltzmann transport (18 atoms, 6 bands, 603 irreducible k-points): 13 s on 4 vCPUs (AMD EPYC).", "Together these used 24 vCPU-minutes."]}}